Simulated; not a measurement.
{"series": "Core-level shifts of the host's atoms around an interstitial guest in wurtzite GaN", "what_changes": "the guest and the charge, and with them at times the shape or the kind of site", "about": "These values are gathered from the members' own records, and the series may have further members that aren't given here. A pair of members is compared in the methods that have both. The methods disagree on it if two put it in opposite orders, each by more than any stated margin, and it's otherwise too close to tell if one is within that margin. Signs are counted likewise. A percentage is null where the mean size is within the margin. Agreement between methods doesn't show that they're right.", "quantities": [{"quantity": "the Ga 2p shift of the defect's own Ga, or else of the one whose bonds it changes most, or if our count of bonds finds none, of the one within 5.5 Å that has the largest initial-state shift, against its own site in the perfect crystal (or, if it's on none, the mean of the sites), in eV", "methods_and_checks": ["Each is a ΔSCF shift in VASP, with a whole core hole, on r²SCAN's structure in a cell of 156 sites, and is positive for a higher binding energy. A small v is a vacancy. This method missed its lab check: r²SCAN's shifts of hosts' atoms were a mean 56% off those measured for the same bonds at surfaces, at interfaces and in films, mostly too large at charged defects and too small at neutral ones, and its shifts of guests were 89% off. That of Si–H in silicon had the wrong sign, and no metal's line was checked."], "members": [{"member": "Ag_i(+1)", "note": "The Ga is part of the defect itself, on no site of Ga's own or sharing one, and has 4 N at 1.86 to 2.11 Å, 1 Ag at 2.29 Å and 3 Ga at 2.58 to 2.68 Å.", "r²SCAN": 1.15, "HSE06": 1.23, "PBEsol": 1.09}, {"member": "Au_i(+1)", "note": "The Ga is part of the defect itself, on no site of Ga's own or sharing one, and has 3 N at 1.87 to 2.05 Å, 1 Au at 2.26 Å and 2 Ga at 2.53 Å.", "r²SCAN": 1.19, "HSE06": 1.27, "PBEsol": 1.14}, {"member": "Be_i(+2)", "note": "The Ga is on or near a site of its own, 2.3 Å from the nearest part of the defect, and has 4 N at 1.87 to 2.03 Å and 1 Be at 2.26 Å.", "r²SCAN": 1.28, "HSE06": 1.31, "PBEsol": 1.25}, {"member": "Cu_i(+1)", "note": "The Ga is on or near a site of its own, 2.4 Å from the nearest part of the defect, and has 4 N at 1.90 to 2.05 Å and 1 Cu at 2.37 Å.", "r²SCAN": 0.66, "HSE06": 0.7, "PBEsol": 0.64}, {"member": "F_i(+1)", "note": "The Ga is on or near a site of its own, 1.9 Å from the nearest part of the defect, and has 4 N at 1.88 to 2.44 Å and 1 F at 1.92 Å.", "r²SCAN": 0.92, "HSE06": 0.94, "PBEsol": 0.88}, {"member": "F_i(-1)", "note": "The Ga is on or near a site of its own, 2.0 Å from the nearest part of the defect, and has 4 N at 1.97 to 2.02 Å and 1 F at 1.98 Å.", "r²SCAN": -0.5, "HSE06": -0.51, "PBEsol": -0.52}, {"member": "H_i(+1)", "note": "The Ga is on or near a site of its own, 1.9 Å from the nearest part of the defect, and has 4 N at 1.88 to 2.43 Å and 1 H at 1.91 Å.", "r²SCAN": 1.19, "HSE06": 1.23, "PBEsol": 1.15}, {"member": "H_i(-1)", "note": "The Ga is on or near a site of its own, 1.8 Å from the nearest part of the defect, and has 1 H at 1.82 Å and 4 N at 1.97 to 2.03 Å. It was chosen for its initial-state shift.", "r²SCAN": -0.73, "HSE06": -0.73, "PBEsol": -0.72}, {"member": "Ir_i(+1)", "note": "The Ga is on or near a site of its own, 2.3 Å from the nearest part of the defect, and has 3 N at 1.88 to 2.12 Å and 1 Ir at 2.29 Å.", "r²SCAN": 0.62, "HSE06": 0.68, "PBEsol": 0.59}, {"member": "Ir_i(+3)", "note": "The Ga is on or near a site of its own, 2.3 Å from the nearest part of the defect, and has 4 N at 1.81 to 2.10 Å and 1 Ir at 2.33 Å.", "r²SCAN": 1.99, "HSE06": 2.08, "PBEsol": 1.9}, {"member": "Ir_i(-1)", "note": "The Ga is on or near a site of its own, 2.2 Å from the nearest part of the defect, and has 2 N at 1.86 to 1.90 Å and 1 Ir at 2.19 Å.", "r²SCAN": -0.42, "HSE06": -0.43, "PBEsol": -0.4}, {"member": "Li_i(+1)", "note": "The Ga is on or near a site of its own, 2.3 Å from the nearest part of the defect, and has 4 N at 1.89 to 2.01 Å and 1 Li at 2.32 Å.", "r²SCAN": 0.63, "HSE06": 0.65, "PBEsol": 0.62}, {"member": "Mo_i(+4)", "note": "The Ga is on or near a site of its own, 2.4 Å from the nearest part of the defect, and has 4 N at 1.84 to 2.13 Å, 1 Mo at 2.44 Å and 3 Ga at 2.59 to 2.69 Å.", "r²SCAN": 2.07, "HSE06": 2.22, "PBEsol": 1.98}, {"member": "Ni_i(0)", "note": "The Ga is on or near a site of its own, 2.1 Å from the nearest part of the defect, and has 3 N at 1.87 to 2.27 Å and 1 Ni at 2.08 Å. Another Ga's initial-state shift in r²SCAN is the other way, -0.15 eV against this one's +0.38.", "r²SCAN": 0.05, "HSE06": 0.07, "PBEsol": 0.07}, {"member": "O_i(-2)", "note": "The Ga is on or near a site of its own, 1.9 Å from the nearest part of the defect, and has 1 O at 1.89 Å and 4 N at 2.02 to 2.05 Å.", "r²SCAN": -1.34, "HSE06": -1.36, "PBEsol": -1.33}, {"member": "O_i(0)", "note": "The Ga is on or near a site of its own, 1.8 Å from the nearest part of the defect, and has 1 O at 1.81 Å and 3 N at 1.91 to 1.94 Å.", "r²SCAN": 0.03, "HSE06": 0.03, "PBEsol": 0.02}, {"member": "Pt_i(+2)", "note": "The Ga is on or near a site of its own, 2.3 Å from the nearest part of the defect, and has 3 N at 1.86 to 2.08 Å and 1 Pt at 2.32 Å.", "r²SCAN": 1.39, "HSE06": 1.5, "PBEsol": 1.32}, {"member": "Pt_i(+4)", "note": "The Ga is on or near a site of its own, 2.5 Å from the nearest part of the defect, and has 4 N at 1.82 to 2.19 Å, 1 Pt at 2.45 Å and 1 Ga at 2.61 Å.", "r²SCAN": 2.49, "HSE06": 2.61, "PBEsol": 2.39}, {"member": "Pt_i(0)", "note": "The Ga is on or near a site of its own, 2.2 Å from the nearest part of the defect, and has 2 N at 1.84 to 1.86 Å and 1 Pt at 2.20 Å. With the hole the far atoms feel only part of the charge that they do of a hole in the perfect crystal (70% in PBEsol). So some charge may have fallen towards that hole, or another final state may lie close by, and this shift is less sure.", "r²SCAN": 0.53, "HSE06": 0.57, "PBEsol": 0.5}, {"member": "Rh_i(+3)", "note": "The Ga is on or near a site of its own, 2.3 Å from the nearest part of the defect, and has 4 N at 1.81 to 2.07 Å and 1 Rh at 2.32 Å.", "r²SCAN": 1.92, "HSE06": 2.02, "PBEsol": 1.82}, {"member": "Rh_i(-1)", "note": "The Ga is on or near a site of its own, 2.2 Å from the nearest part of the defect, and has 2 N at 1.87 to 1.91 Å and 1 Rh at 2.16 Å.", "r²SCAN": -0.53, "HSE06": -0.54, "PBEsol": -0.5}, {"member": "Ru_i(+2)", "note": "The Ga is on or near a site of its own, 2.3 Å from the nearest part of the defect, and has 4 N at 1.82 to 2.09 Å and 1 Ru at 2.30 Å.", "r²SCAN": 1.33, "HSE06": 1.42, "PBEsol": 1.26}, {"member": "Ru_i(0)", "note": "The Ga is on or near a site of its own, 2.2 Å from the nearest part of the defect, and has 3 N at 1.89 to 2.16 Å and 1 Ru at 2.25 Å. In the search for starts, another spin was too close to this closed shell to tell which is lower.", "r²SCAN": -0.19, "HSE06": -0.16, "PBEsol": -0.18}, {"member": "Ta_i(+3)", "note": "The Ga is part of the defect itself, on no site of Ga's own or sharing one, and has 3 N at 1.93 to 2.01 Å, 1 Ta at 2.42 Å and 5 Ga at 2.45 to 2.49 Å. The added Ta has taken a site of Ga, and the atom between the sites is the Ga that it ousted. In the search for starts, the same atoms had a lower state as another defect, so this one is metastable.", "r²SCAN": 1.44, "HSE06": 1.49, "PBEsol": 1.4}, {"member": "Ti_i(+4)", "note": "The Ga is on or near a site of its own, 2.6 Å from the nearest part of the defect, and has 4 N at 1.83 to 2.25 Å, 1 Ti at 2.58 Å and 1 Ga at 2.64 Å.", "r²SCAN": 2.35, "HSE06": 2.42, "PBEsol": 2.26}, {"member": "W_i(+4)", "note": "The Ga is on or near a site of its own, 2.4 Å from the nearest part of the defect, and has 4 N at 1.84 to 2.14 Å, 1 W at 2.42 Å and 3 Ga at 2.59 to 2.70 Å.", "r²SCAN": 2.01, "HSE06": 2.14, "PBEsol": 1.92}, {"member": "W_i(0)", "note": "The Ga is on or near a site of its own, 2.3 Å from the nearest part of the defect, and has 3 N at 1.90 to 2.43 Å and 1 W at 2.31 Å. In the search for starts, the same atoms had a lower state as another defect, so this one is metastable.", "r²SCAN": -0.5, "HSE06": -0.49, "PBEsol": -0.48}], "agreement": {"margin": 0.1, "all methods": {"on_each_member's_sign": {"agree": 25, "disagree": 0, "too_close_to_tell": 2}, "on_each_pair's_order": {"agree": 323, "disagree": 0, "too_close_to_tell": 28}}, "HSE06 against r²SCAN": {"on_each_member's_sign": {"agree": 25, "disagree": 0, "too_close_to_tell": 2}, "on_each_pair's_order": {"agree": 325, "disagree": 0, "too_close_to_tell": 26}, "mean_difference": 0.0493, "mean_absolute_difference_as_percent_of_the_mean_size": 4.9, "mean_absolute_difference_in_changes_between_members_as_percent_of_their_mean_size": 4.5}, "PBEsol against r²SCAN": {"on_each_member's_sign": {"agree": 25, "disagree": 0, "too_close_to_tell": 2}, "on_each_pair's_order": {"agree": 325, "disagree": 0, "too_close_to_tell": 26}, "mean_difference": -0.0356, "mean_absolute_difference_as_percent_of_the_mean_size": 4.1, "mean_absolute_difference_in_changes_between_members_as_percent_of_their_mean_size": 4.0}}}, {"quantity": "the N 1s shift of any N that is bonded to H, or else of the defect's own N, or else of the one whose bonds it changes most, or if our count of bonds finds none, of the one within 5.5 Å that has the largest initial-state shift, against its own site in the perfect crystal (or, if it's on none, the mean of the sites), in eV", "methods_and_checks": ["Each is a ΔSCF shift in VASP, with a whole core hole, on r²SCAN's structure in a cell of 156 sites, and is positive for a higher binding energy. A small v is a vacancy. This method missed its lab check: r²SCAN's shifts of hosts' atoms were a mean 56% off those measured for the same bonds at surfaces, at interfaces and in films, mostly too large at charged defects and too small at neutral ones, and its shifts of guests were 89% off. That of Si–H in silicon had the wrong sign, and no metal's line was checked."], "members": [{"member": "Ag_i(+1)", "note": "The N is on or near a site of its own, 2.1 Å from the nearest part of the defect, and has 3 Ga at 1.87 to 1.95 Å and 1 Ag at 2.06 Å. Another N's initial-state shift in r²SCAN is the other way, +1.03 eV against this one's -0.32.", "r²SCAN": -0.49, "HSE06": -0.5, "PBEsol": -0.41}, {"member": "Au_i(+1)", "note": "The N is on or near a site of its own, 2.0 Å from the nearest part of the defect, and has 3 Ga at 1.90 to 2.04 Å and 1 Au at 1.97 Å.", "r²SCAN": 0.04, "HSE06": 0.04, "PBEsol": 0.09}, {"member": "Be_i(+2)", "note": "The N is on or near a site of its own, 1.7 Å from the nearest part of the defect, and has 1 Be at 1.68 Å and 4 Ga at 2.03 to 2.10 Å.", "r²SCAN": 1.39, "HSE06": 1.44, "PBEsol": 1.33}, {"member": "Cu_i(+1)", "note": "The N is on or near a site of its own, 2.0 Å from the nearest part of the defect, and has 4 Ga at 1.94 to 2.05 Å and 1 Cu at 2.00 Å.", "r²SCAN": 0.56, "HSE06": 0.59, "PBEsol": 0.56}, {"member": "F_i(+1)", "note": "The N is on or near a site of its own, 1.5 Å from the nearest part of the defect, and has 1 F at 1.52 Å and 3 Ga at 1.96 to 2.00 Å. With the hole the lowest empty level lies only 0.14 eV in r²SCAN and 0.13 eV in PBEsol above the highest filled one, at this k-point, and the far atoms feel only part of the charge that they do of a hole in the perfect crystal (62% in r²SCAN and 59% in PBEsol). So some charge may have fallen towards that hole, or another final state may lie close by, and this shift is less sure.", "r²SCAN": 2.54, "HSE06": 3.03, "PBEsol": 2.27}, {"member": "F_i(-1)", "note": "The N is on or near a site of its own, 2.4 Å from the nearest part of the defect, and has 4 Ga at 1.91 to 2.00 Å and 1 F at 2.43 Å. It was chosen for its initial-state shift.", "r²SCAN": -0.78, "HSE06": -0.79, "PBEsol": -0.76}, {"member": "H_i(+1)", "note": "The N is on or near a site of its own, 1.0 Å from the nearest part of the defect, and has 1 H at 1.01 Å and 3 Ga at 1.95 Å.", "r²SCAN": 1.33, "HSE06": 1.33, "PBEsol": 1.17}, {"member": "H_i(-1)", "note": "The N is on or near a site of its own, 2.4 Å from the nearest part of the defect, and has 4 Ga at 1.91 to 1.97 Å. It was chosen for its initial-state shift.", "r²SCAN": -0.81, "HSE06": -0.82, "PBEsol": -0.78}, {"member": "Ir_i(+1)", "note": "The N is on or near a site of its own, 1.8 Å from the nearest part of the defect, and has 1 Ir at 1.81 Å and 2 Ga at 1.87 to 1.94 Å. With the hole the far atoms feel only part of the charge that they do of a hole in the perfect crystal (60% in r²SCAN and 59% in PBEsol). So some charge may have fallen towards that hole, or another final state may lie close by, and this shift is less sure.", "r²SCAN": 0.44, "HSE06": 0.51, "PBEsol": 0.44}, {"member": "Ir_i(+3)", "note": "The N is on or near a site of its own, 2.2 Å from the nearest part of the defect, and has 4 Ga at 2.00 to 2.07 Å and 1 Ir at 2.22 Å.", "r²SCAN": 1.78, "HSE06": 1.89, "PBEsol": 1.74}, {"member": "Ir_i(-1)", "note": "The N is on or near a site of its own, 2.1 Å from the nearest part of the defect, and has 3 Ga at 1.85 to 1.95 Å and 1 Ir at 2.10 Å.", "r²SCAN": -1.43, "HSE06": -1.44, "PBEsol": -1.33}, {"member": "Li_i(+1)", "note": "The N is on or near a site of its own, 1.9 Å from the nearest part of the defect, and has 1 Li at 1.95 Å and 4 Ga at 1.97 to 2.01 Å.", "r²SCAN": 0.57, "HSE06": 0.59, "PBEsol": 0.55}, {"member": "Mo_i(+4)", "note": "The N is on or near a site of its own, 1.8 Å from the nearest part of the defect, and has 1 Mo at 1.75 Å and 3 Ga at 2.03 to 2.21 Å.", "r²SCAN": 2.81, "HSE06": 2.93, "PBEsol": 2.68}, {"member": "Ni_i(0)", "note": "The N is on or near a site of its own, 1.9 Å from the nearest part of the defect, and has 1 Ni at 1.87 Å and 3 Ga at 1.88 to 1.96 Å.", "r²SCAN": -0.47, "HSE06": -0.5, "PBEsol": -0.41}, {"member": "O_i(-2)", "note": "The N is on or near a site of its own, 2.5 Å from the nearest part of the defect, and has 4 Ga at 1.88 to 2.02 Å. It was chosen for its initial-state shift.", "r²SCAN": -1.49, "HSE06": -1.52, "PBEsol": -1.44}, {"member": "O_i(0)", "note": "The N is on or near a site of its own, 1.5 Å from the nearest part of the defect, and has 1 O at 1.46 Å and 3 Ga at 1.89 to 2.11 Å.", "r²SCAN": 0.91, "HSE06": 0.93, "PBEsol": 0.87}, {"member": "Pt_i(+4)", "note": "The N is on or near a site of its own, 2.1 Å from the nearest part of the defect, and has 3 Ga at 1.95 to 2.00 Å and 1 Pt at 2.08 Å.", "r²SCAN": 1.72, "HSE06": 1.84, "PBEsol": 1.67}, {"member": "Pt_i(0)", "note": "The N is on or near a site of its own, 2.0 Å from the nearest part of the defect, and has 3 Ga at 1.87 to 1.96 Å and 1 Pt at 2.05 Å.", "r²SCAN": -0.64, "HSE06": -0.63, "PBEsol": -0.58}, {"member": "Rh_i(+3)", "note": "The N is on or near a site of its own, 2.2 Å from the nearest part of the defect, and has 4 Ga at 2.01 to 2.05 Å and 1 Rh at 2.21 Å.", "r²SCAN": 1.71, "HSE06": 1.83, "PBEsol": 1.67}, {"member": "Rh_i(-1)", "note": "The N is on or near a site of its own, 2.1 Å from the nearest part of the defect, and has 3 Ga at 1.85 to 1.95 Å and 1 Rh at 2.08 Å.", "r²SCAN": -1.46, "HSE06": -1.47, "PBEsol": -1.34}, {"member": "Ru_i(+2)", "note": "The N is on or near a site of its own, 2.2 Å from the nearest part of the defect, and has 4 Ga at 1.98 to 2.06 Å and 1 Ru at 2.25 Å.", "r²SCAN": 1.14, "HSE06": 1.23, "PBEsol": 1.13}, {"member": "Ru_i(0)", "note": "The N is on or near a site of its own, 1.8 Å from the nearest part of the defect, and has 1 Ru at 1.82 Å and 2 Ga at 1.85 to 1.92 Å. In the search for starts, another spin was too close to this closed shell to tell which is lower. With the hole the far atoms feel only part of the charge that they do of a hole in the perfect crystal (71% in PBEsol). So some charge may have fallen towards that hole, or another final state may lie close by, and this shift is less sure.", "r²SCAN": -0.71, "HSE06": -0.73, "PBEsol": -0.61}, {"member": "Ta_i(+3)", "note": "The N is on or near a site of its own, 2.0 Å from the nearest part of the defect, and has 1 Ta at 1.97 Å and 3 Ga at 1.98 to 1.99 Å. The added Ta has taken a site of Ga, and the atom between the sites is the Ga that it ousted. In the search for starts, the same atoms had a lower state as another defect, so this one is metastable.", "r²SCAN": 1.28, "HSE06": 1.31, "PBEsol": 1.25}, {"member": "Ti_i(+4)", "note": "The N is on or near a site of its own, 1.8 Å from the nearest part of the defect, and has 1 Ti at 1.82 Å and 3 Ga at 2.03 to 2.07 Å.", "r²SCAN": 2.06, "HSE06": 2.17, "PBEsol": 1.98}, {"member": "W_i(+4)", "note": "The N is on or near a site of its own, 1.8 Å from the nearest part of the defect, and has 1 W at 1.78 Å and 3 Ga at 2.02 to 2.18 Å.", "r²SCAN": 2.7, "HSE06": 2.8, "PBEsol": 2.6}, {"member": "W_i(0)", "note": "The N is on or near a site of its own, 1.8 Å from the nearest part of the defect, and has 1 W at 1.81 Å and 2 Ga at 1.86 to 1.98 Å. In the search for starts, the same atoms had a lower state as another defect, so this one is metastable. With the hole the far atoms feel only part of the charge that they do of a hole in the perfect crystal (71% in PBEsol). So some charge may have fallen towards that hole, or another final state may lie close by, and this shift is less sure.", "r²SCAN": -0.67, "HSE06": -0.65, "PBEsol": -0.57}], "agreement": {"margin": 0.1, "all methods": {"on_each_member's_sign": {"agree": 25, "disagree": 0, "too_close_to_tell": 1}, "on_each_pair's_order": {"agree": 301, "disagree": 1, "too_close_to_tell": 23}}, "HSE06 against r²SCAN": {"on_each_member's_sign": {"agree": 25, "disagree": 0, "too_close_to_tell": 1}, "on_each_pair's_order": {"agree": 303, "disagree": 1, "too_close_to_tell": 21}, "mean_difference": 0.0531, "mean_absolute_difference_as_percent_of_the_mean_size": 5.1, "mean_absolute_difference_in_changes_between_members_as_percent_of_their_mean_size": 5.8}, "PBEsol against r²SCAN": {"on_each_member's_sign": {"agree": 25, "disagree": 0, "too_close_to_tell": 1}, "on_each_pair's_order": {"agree": 306, "disagree": 0, "too_close_to_tell": 19}, "mean_difference": -0.01, "mean_absolute_difference_as_percent_of_the_mean_size": 5.6, "mean_absolute_difference_in_changes_between_members_as_percent_of_their_mean_size": 6.5}}}]}